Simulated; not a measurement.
{"material": "F-43m LiZnP(110) on F-43m BP(110)", "family": "junctions of semiconductors and insulators", "design": {"substrate": "BP", "film": "LiZnP", "fit": 1}, "method": "One abrupt interface between two stoichiometric slabs in vacuum, at 0 K, with the film strained to the substrate. Indices are on the axes of each space group's standard setting. Each crystal was relaxed beforehand in r²SCAN+rVV10 in VASP. The learned potential PET-MAD ranked its faces and endings, and with D3 chose the arrangement, and but for magnetic metals and some other magnets set the film's thinning and inner displacements and each slab's far face, which DFT holds as they are. r²SCAN+rVV10 in our DFT code (PAW, 480 eV, dipole correction) relaxed up to 6 Å on each side of the interface, and the same atoms of each slab alone, for up to three pairs of endings. The values are those of the pair with the highest work of separation less the cost of its two cuts, which is the potential's less what the bare slabs gain in DFT. Band edges are those of the unstrained bulk crystals in HSE06, plus any spin–orbit shift from r²SCAN in VASP, lined up by the atoms' potentials in each slab's middle, and followed to the interface along any field there.", "check_against_measurements": {"summary": "The valence offsets were compared with published measurements on 103 pairs, whatever face was measured, and the conduction offsets on 40, many of them derived from measured gaps. They were 0.91 and 0.93 eV off (root mean square). Half of the valence offsets were within 0.38 eV, but 19 missed by over 1 eV, and the worst by 3.9 eV. Sorted afterwards, those with a face that is said to be made neutral by a partly filled plane, or with a warning of a field, did no better than predicting no change, and those with a gap of over 6 eV were about 1.2 eV off. The work and the dipole are unchecked. About a fifth of the library was added after this comparison: most of its magnets, ordered alloys and semimetals, every crystal of over 24 atoms, and those with Pr, Nd or a noble gas.", "properties": {"valence offset": {"bar": "missed, with a mean error in a change of 0.92 eV, against a bar of 0.35 and 1.76 for predicting no change", "least_change_taken_as_resolved": "0.95 eV"}, "conduction offset": {"bar": "missed, with a mean error in a change of 0.70 eV, against a bar of 0.35 and 1.42 for predicting no change", "least_change_taken_as_resolved": "0.95 eV"}}}, "known_limit": "Our DFT code often warns that a k-mesh, which is shifted off Γ, lacks the crystal's symmetry. For 107 bulk crystals with that warning, the HSE06 gaps were within 0.1 eV of VASP's. Its effect on the slabs is untested.", "warnings": ["Nothing tests how far the two crystals would react in time, or whether this interface could be grown. Other faces, endings or oxygen contents can give very different values."], "substrate": {"formula": "BP", "space_group": "F-43m", "lattice_lengths_A": [4.527, 4.527, 4.527], "face": "(110)", "cells_in_the_ending": 1, "outer_planes_before_relaxing": "BP, BP at 1.6 Å", "on_the_relaxed_bare_face": "each element's outermost atom lies at a depth of 0.0 Å for P and 0.5 Å for B", "hse06_gap_eV": 1.95, "r2scan_rvv10_gap_without_spin_orbit_coupling_eV": 1.38, "spin_orbit_coupling_included": false, "bare_ionisation_energy_eV": 6.09, "bare_electron_affinity_eV": 4.14}, "film": {"formula": "LiZnP", "space_group": "F-43m", "lattice_lengths_A": [5.689, 5.689, 5.689], "face": "(110)", "cells_in_the_ending": 1, "outer_planes_before_relaxing": "LiZnP, LiZnP at 2.0 Å", "on_the_relaxed_bare_face": "each element's outermost atom lies at a depth of 0.0 Å for Li, 0.2 Å for P and 0.7 Å for Zn", "note": "The lattice lengths are the unstrained crystal's, and the bare levels the strained film's.", "hse06_gap_eV": 1.85, "r2scan_rvv10_gap_without_spin_orbit_coupling_eV": 1.52, "spin_orbit_coupling_included": true, "bare_ionisation_energy_eV": 4.44, "bare_electron_affinity_eV": 2.59}, "fit": "2 cells of LiZnP(110) on 3 of BP(110), with [001] along [1-1-2], in 43.5 Å² and 150 atoms; the film is strained by −2.5% and −2.5% in the plane and +1.2% along its normal", "values": {"valence_offset_eV": -0.04, "conduction_offset_eV": -0.14, "work_of_separation_J_per_m2": 1.03, "shortest_distance_across_A": 2.0, "interface_dipole_eV": -1.69, "alignment": "between types I and II, as the two valence edges are nearly level"}, "standard_errors": {}, "definitions": {"valence_offset_eV": "The film's valence edge less the substrate's.", "conduction_offset_eV": "The film's conduction edge less the substrate's.", "work_of_separation_J_per_m2": "The energy to part the interface into two relaxed slabs, with the film still strained.", "shortest_distance_across_A": "The shortest distance between an atom of the substrate and one of the film.", "interface_dipole_eV": "How far joining raises the film's levels against the substrate's, from where a common vacuum level puts them."}, "search": ["the learned potential PET-MAD, with D3's dispersion, relaxed 32 placings, and has a work of separation of 1.11 J/m² for this one", "BP ends, before relaxing and in one cell of its face, in BP, BP at 1.6 Å", "LiZnP ends, before relaxing and in one cell of its face, in LiZnP, LiZnP at 2.0 Å"], "other_endings": [], "bonding": "shortest distance across 2.00 Å (P–B, the film's atom first); contacts within 1.17 times their covalent radii and 0.7 Å of both atoms' shortest: P–B 2.3 per nm² at 2.00 Å, Zn–B 2.3 per nm² at 2.18 Å, Li–B 2.3 per nm² at 2.24 Å, Zn–P 2.3 per nm² at 2.28 Å, P–P 2.3 per nm² at 2.30 Å, Li–P 4.6 per nm² at 2.48–2.61 Å", "structure": {"cell_A": [[3.201, 4.527, 0.0], [-6.402, 4.527, 0.0], [0.0, 0.0, 57.6]], "symbols": "B P B P B P B P B P B P B P B P B P B P B P B P B P B P B P B P B P B P B P B P B P B P B P B P B P B P B P B P B P B P B P B P B P B P B P B P B P B P B P B P B P B P Li Zn P Li Zn P Li Zn P Li Zn P Li Zn P Li Zn P Li Zn P Li Zn P Li Zn P Li Zn P Li Zn P Li Zn P Li Zn P Li Zn P Li Zn P Li Zn P Li Zn P Li Zn P Li Zn P Li Zn P Li Zn P Li Zn P", "substrate_atoms": 84, "positions_from_the_learned_potential_A": [[-1.6, 6.56, 7.57], [-3.2, 5.61, 7.1], [-3.2, 4.53, 8.82], [-4.8, 3.43, 8.85], [-1.6, 6.79, 10.46], [-3.2, 5.66, 10.44], [-3.2, 4.53, 12.05], [-1.6, 7.92, 12.05], [-1.6, 6.79, 13.65], [-3.2, 5.66, 13.65], [-3.2, 4.53, 15.25], [-4.8, 3.4, 15.25], [-1.6, 6.79, 16.85], [-3.2, 5.66, 16.85], [-3.2, 4.53, 18.45], [-4.8, 3.4, 18.45], [-1.6, 6.79, 20.05], [-3.2, 5.66, 20.05], [-3.2, 4.53, 21.65], [-4.8, 3.4, 21.65], [-1.6, 6.78, 23.24], [-3.21, 5.65, 23.27], [-3.22, 4.51, 24.88], [-1.62, 7.9, 24.84], [-1.64, 6.76, 26.41], [-3.21, 5.61, 26.52], [-3.26, 4.39, 28.13], [-1.65, 7.8, 28.05], [-4.8, 6.56, 7.57], [0.0, 1.09, 7.1], [0.0, 0.0, 8.82], [1.6, 3.43, 8.85], [-4.8, 6.79, 10.46], [0.0, 1.13, 10.44], [0.0, 0.0, 12.05], [1.6, 3.4, 12.05], [1.6, 2.26, 13.65], [-0.0, 1.13, 13.65], [0.0, 0.0, 15.25], [1.6, 3.4, 15.25], [1.6, 2.26, 16.85], [-0.0, 1.13, 16.85], [0.0, 0.0, 18.45], [1.6, 3.4, 18.45], [1.6, 2.26, 20.05], [-0.0, 1.13, 20.05], [0.0, 0.0, 21.65], [1.6, 3.4, 21.65], [-4.8, 6.8, 23.25], [0.0, 1.14, 23.23], [-6.39, 4.54, 24.81], [1.61, 3.4, 24.85], [-4.78, 6.82, 26.48], [0.03, 1.19, 26.39], [-3.17, 8.9, 27.67], [1.58, 3.57, 28.04], [-1.6, 2.03, 7.57], [0.0, 5.61, 7.1], [0.0, 4.53, 8.82], [-1.6, 3.43, 8.85], [-1.6, 2.26, 10.46], [0.0, 5.66, 10.44], [-0.0, 4.53, 12.05], [-1.6, 3.4, 12.05], [-1.6, 2.26, 13.65], [-0.0, 5.66, 13.65], [-0.0, 4.53, 15.25], [-1.6, 3.4, 15.25], [-1.6, 2.26, 16.85], [-0.0, 5.66, 16.85], [-0.0, 4.53, 18.45], [-1.6, 3.4, 18.45], [-1.6, 2.26, 20.05], [-0.0, 5.66, 20.05], [-0.0, 4.53, 21.65], [-1.6, 3.4, 21.65], [-1.6, 2.27, 23.25], [0.0, 5.66, 23.25], [0.0, 4.53, 24.85], [-1.6, 3.4, 24.86], [-1.6, 2.23, 26.43], [-0.03, 5.69, 26.45], [-0.05, 4.64, 28.03], [-1.5, 3.36, 28.01], [0.15, 0.3, 50.5], [1.64, 2.39, 49.84], [-0.59, 2.63, 50.31], [0.23, 3.8, 48.16], [-1.34, 1.57, 48.27], [2.64, 3.82, 48.25], [0.21, 0.37, 46.19], [1.83, 2.66, 46.18], [-0.58, 2.65, 46.18], [0.21, 3.77, 44.17], [-1.37, 1.53, 44.17], [2.63, 3.79, 44.17], [0.21, 0.37, 42.13], [1.83, 2.66, 42.13], [-0.57, 2.66, 42.13], [0.21, 3.77, 40.1], [-1.37, 1.53, 40.1], [2.63, 3.79, 40.1], [0.21, 0.37, 38.06], [1.83, 2.66, 38.06], [-0.57, 2.66, 38.06], [0.21, 3.77, 36.03], [-1.37, 1.53, 36.03], [2.63, 3.79, 36.03], [0.21, 0.37, 34.0], [1.84, 2.67, 34.0], [-0.56, 2.66, 33.99], [0.11, 3.73, 31.89], [-1.46, 1.47, 32.04], [2.6, 3.78, 31.98], [-6.09, 4.66, 29.91], [1.68, 2.55, 30.07], [-0.74, 2.35, 29.91], [-3.05, 2.56, 50.5], [-1.56, 4.66, 49.84], [-3.8, 4.89, 50.31], [-2.97, 6.06, 48.16], [-4.54, 3.83, 48.27], [-0.56, 6.08, 48.25], [-2.99, 2.63, 46.19], [-1.38, 4.92, 46.18], [-3.78, 4.91, 46.18], [-2.99, 6.03, 44.17], [-4.57, 3.8, 44.17], [-0.57, 6.05, 44.17], [-2.99, 2.64, 42.13], [-1.37, 4.93, 42.13], [-3.78, 4.92, 42.13], [-2.99, 6.03, 40.1], [-4.57, 3.8, 40.1], [-0.57, 6.05, 40.1], [-2.99, 2.64, 38.06], [-1.37, 4.93, 38.06], [-3.78, 4.92, 38.06], [-2.99, 6.03, 36.03], [-4.57, 3.8, 36.03], [-0.57, 6.05, 36.03], [-2.97, 2.66, 34.03], [-1.38, 4.92, 34.02], [-3.79, 4.92, 34.0], [-2.91, 6.08, 32.04], [-4.52, 3.83, 31.92], [-0.56, 6.07, 32.06], [-3.15, 2.74, 29.92], [-1.05, 5.14, 29.91], [-3.49, 5.13, 29.98]], "relaxed_positions_A": [[-1.6, 6.56, 7.57], [-3.2, 5.61, 7.1], [-3.2, 4.53, 8.82], [-4.8, 3.43, 8.85], [-1.6, 6.79, 10.46], [-3.2, 5.66, 10.44], [-3.2, 4.53, 12.05], [-1.6, 7.92, 12.05], [-1.6, 6.79, 13.65], [-3.2, 5.66, 13.65], [-3.2, 4.53, 15.25], [-4.8, 3.4, 15.25], [-1.6, 6.79, 16.85], [-3.2, 5.66, 16.85], [-3.2, 4.53, 18.45], [-4.8, 3.4, 18.45], [-1.6, 6.79, 20.05], [-3.2, 5.66, 20.05], [-3.2, 4.53, 21.65], [-4.8, 3.4, 21.65], [-1.6, 6.78, 23.25], [-3.21, 5.65, 23.27], [-3.22, 4.51, 24.89], [-1.62, 7.9, 24.85], [-1.64, 6.75, 26.42], [-3.21, 5.6, 26.54], [-3.24, 4.37, 28.16], [-1.62, 7.78, 28.08], [-4.8, 6.56, 7.57], [0.0, 1.09, 7.1], [0.0, 0.0, 8.82], [1.6, 3.43, 8.85], [-4.8, 6.79, 10.46], [0.0, 1.13, 10.44], [0.0, 0.0, 12.05], [1.6, 3.4, 12.05], [1.6, 2.26, 13.65], [0.0, 1.13, 13.65], [0.0, 0.0, 15.25], [1.6, 3.4, 15.25], [1.6, 2.26, 16.85], [0.0, 1.13, 16.85], [0.0, 0.0, 18.45], [1.6, 3.4, 18.45], [1.6, 2.26, 20.05], [0.0, 1.13, 20.05], [0.0, 0.0, 21.65], [1.6, 3.4, 21.65], [-4.8, 6.79, 23.26], [0.0, 1.14, 23.24], [-6.39, 4.53, 24.82], [1.62, 3.4, 24.87], [-4.78, 6.82, 26.5], [0.03, 1.18, 26.41], [-3.18, 8.94, 27.76], [1.58, 3.56, 28.07], [-1.6, 2.03, 7.57], [0.0, 5.61, 7.1], [0.0, 4.53, 8.82], [-1.6, 3.43, 8.85], [-1.6, 2.26, 10.46], [0.0, 5.66, 10.44], [0.0, 4.53, 12.05], [-1.6, 3.4, 12.05], [-1.6, 2.26, 13.65], [0.0, 5.66, 13.65], [0.0, 4.53, 15.25], [-1.6, 3.4, 15.25], [-1.6, 2.26, 16.85], [0.0, 5.66, 16.85], [0.0, 4.53, 18.45], [-1.6, 3.4, 18.45], [-1.6, 2.26, 20.05], [0.0, 5.66, 20.05], [0.0, 4.53, 21.65], [-1.6, 3.4, 21.65], [-1.61, 2.26, 23.25], [-0.0, 5.65, 23.25], [-0.0, 4.52, 24.85], [-1.6, 3.4, 24.86], [-1.6, 2.23, 26.44], [-0.02, 5.66, 26.44], [-0.05, 4.63, 28.05], [-1.48, 3.34, 28.04], [0.16, 0.34, 50.53], [1.64, 2.44, 49.88], [-0.59, 2.68, 50.35], [0.23, 3.85, 48.2], [-1.34, 1.62, 48.3], [2.65, 3.86, 48.29], [0.21, 0.41, 46.23], [1.83, 2.7, 46.22], [-0.58, 2.7, 46.22], [0.21, 3.82, 44.21], [-1.37, 1.58, 44.21], [2.63, 3.84, 44.21], [0.21, 0.42, 42.17], [1.83, 2.71, 42.17], [-0.57, 2.7, 42.17], [0.21, 3.82, 40.14], [-1.37, 1.58, 40.13], [2.63, 3.84, 40.13], [0.21, 0.42, 38.1], [1.83, 2.71, 38.1], [-0.57, 2.7, 38.1], [0.21, 3.82, 36.06], [-1.37, 1.58, 36.06], [2.63, 3.84, 36.06], [0.2, 0.41, 34.03], [1.82, 2.71, 34.04], [-0.56, 2.71, 33.99], [-0.01, 3.77, 31.72], [-1.43, 1.46, 32.05], [2.57, 3.78, 32.01], [-5.96, 4.38, 29.97], [1.6, 2.5, 30.09], [-0.71, 2.01, 29.75], [-3.04, 2.61, 50.53], [-1.56, 4.71, 49.88], [-3.79, 4.94, 50.35], [-2.97, 6.11, 48.2], [-4.54, 3.88, 48.3], [-0.55, 6.13, 48.29], [-2.99, 2.68, 46.23], [-1.37, 4.97, 46.22], [-3.78, 4.96, 46.22], [-2.99, 6.08, 44.21], [-4.57, 3.84, 44.21], [-0.57, 6.1, 44.21], [-2.99, 2.69, 42.17], [-1.37, 4.98, 42.17], [-3.77, 4.97, 42.17], [-2.99, 6.08, 40.14], [-4.57, 3.84, 40.13], [-0.57, 6.1, 40.13], [-2.99, 2.69, 38.1], [-1.37, 4.98, 38.1], [-3.77, 4.97, 38.1], [-2.99, 6.08, 36.06], [-4.57, 3.84, 36.06], [-0.57, 6.1, 36.06], [-2.97, 2.7, 34.06], [-1.36, 4.97, 34.03], [-3.78, 4.98, 34.04], [-2.9, 6.09, 32.06], [-4.54, 3.86, 32.04], [-0.55, 6.14, 32.04], [-2.8, 2.95, 30.26], [-1.11, 5.65, 29.67], [-3.46, 5.16, 29.98]], "largest_force_eV_per_A": 0.039}, "run_times": ["structure search with the learned potential PET-MAD and D3 (150 atoms): 409 s on 16 vCPUs (AMD EPYC).", "r²SCAN+rVV10 potentials and edges of a bulk crystal in our DFT code, 2 runs (2 to 3 atoms): 5 to 6 s each on 16 vCPUs (AMD EPYC, Intel Xeon).", "HSE06 band edges of a bulk crystal in our DFT code, 2 runs (2 to 3 atoms): 6 to 7 s each on 16 vCPUs (AMD EPYC, Intel Xeon).", "r²SCAN+rVV10 relaxation of a slab in our DFT code, 3 runs (66 to 150 atoms): 69 to 272 s each on 16 vCPUs (AMD EPYC, Intel Xeon).", "r²SCAN+rVV10 single point of a slab in our DFT code, 3 runs (66 to 150 atoms): 36 to 179 s each on 16 vCPUs (Intel Xeon)."]}